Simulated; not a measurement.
{"material": "P6₃/mmc Ru(0001) on P4₂/m La₂Pd₂O₅(110)", "family": "metals on semiconductors and insulators", "design": {"substrate": "La2Pd2O5", "film": "Ru", "fit": 1}, "method": "One abrupt interface between two stoichiometric slabs in vacuum, at 0 K, with the film strained to the substrate. Indices are on the axes of each space group's standard setting. Each crystal was relaxed beforehand in r²SCAN+rVV10 in VASP. The learned potential PET-MAD ranked its faces and endings, and with D3 chose the arrangement, and but for magnetic metals and some other magnets set the film's thinning and inner displacements and each slab's far face, which DFT holds as they are. r²SCAN+rVV10 in our DFT code (PAW, 480 eV, dipole correction) relaxed up to 6 Å on each side of the interface, and the same atoms of each slab alone, for up to three pairs of endings. The values are those of the pair with the highest work of separation less the cost of its two cuts, which is the potential's less what the bare slabs gain in DFT. Band edges are those of the unstrained bulk crystals in HSE06, plus any spin–orbit shift from r²SCAN in VASP, lined up by the atoms' potentials in each slab's middle, and followed to the interface along any field there.", "check_against_measurements": {"summary": "The barriers were compared with published measurements on 249 pairs, whatever face was measured and with a pair's two barriers related by its measured gap, and were 0.45 eV off for electrons and 0.53 for holes (root mean square), with the largest misses on wide gaps. Their differences between two substrates under one metal beat predicting none, though for electrons only narrowly without the gaps of over 5 eV, but those between two metals on one substrate didn't: they were 0.44 eV off against 0.38, though 70% of those measured at 0.2 eV or more had the right sign. The works were compared with those of 62 pairs, mostly from liquid drops on ceramics or glass and then raised by 28% (the median by which the solid metals' calculated surface energies exceed their liquids' measured surface tensions), and were 0.76 J/m² too high on average, most of all on nitrides, SiC and diamond, and their differences were worse than predicting none (1.04 against 0.54 J/m²). The dipole is unchecked. Where two metals' barriers were calculated to differ by 0.65 eV or more, the measured difference was typically a third of that, so a ranking of metals is the calculation's, and may not hold in real contacts. The 25 electron barriers that were calculated at 0.6 eV or less, with 1.5 eV or more for holes, were 0.5 eV too low on average. About a fifth of the library was added after this comparison: most of its magnets, ordered alloys and semimetals, every crystal of over 24 atoms, and those with Pr, Nd or a noble gas. Eleven electron barriers with those metals, seven of them Cr's, were then 0.77 eV off, or 0.43 without Cr on BN, which was 2.2 eV too low. Three more were stopped unfinished.", "properties": {"electron barrier": {"bar": "missed, with an error in a change of substrate of 0.63 eV, against a bar of 0.40 and 1.31 for predicting no change", "least_change_taken_as_resolved": "0.65 eV"}, "hole barrier": {"bar": "missed, with an error in a change of substrate of 0.80 eV, against a bar of 0.40 and 1.71 for predicting no change", "least_change_taken_as_resolved": "0.8 eV"}}, "failed": {"a barrier's change between two metals on one substrate": "an error of 0.44 eV, against a bar of 0.40 and 0.38 for predicting no change", "work of separation": "an error in a change of 1.04 J/m², against a bar of 0.45 and 0.54 for predicting no change"}}, "known_limit": "Against measurements of liquid metals on crystals with a gap, this method's works of separation did worse than predicting no change. They are those of ideal, clean faces, and can be many times the measured ones, above all on diamond, SiC and nitrides.", "warnings": ["Nothing tests how far the two crystals would react in time, or whether this interface could be grown. Other faces, endings or oxygen contents can give very different values."], "substrate": {"formula": "La2Pd2O5", "space_group": "P4_2/m", "lattice_lengths_A": [6.678, 6.678, 5.611], "face": "(110)", "cells_in_the_ending": 1, "outer_planes_before_relaxing": "LaO₂, Pd at 0.5 Å, LaO₂ at 1.0 Å, Pd at 1.4 Å", "on_the_relaxed_bare_face": "each element's outermost atom lies at a depth of 0.0 Å for O, 0.2 Å for La and 0.4 Å for Pd", "hse06_gap_eV": 2.86, "r2scan_rvv10_gap_without_spin_orbit_coupling_eV": 1.48, "spin_orbit_coupling_included": true, "bare_ionisation_energy_eV": 4.85, "bare_electron_affinity_eV": 1.99}, "film": {"formula": "Ru", "space_group": "P6_3/mmc", "lattice_lengths_A": [2.699, 2.699, 4.267], "face": "(0001)", "cells_in_the_ending": 1, "outer_planes_before_relaxing": "Ru, Ru at 2.1 Å", "note": "The lattice lengths are the unstrained crystal's, and the bare levels the strained film's.", "bare_work_function_eV": 5.03}, "fit": "8 cells of Ru(0001) on 1 of La₂Pd₂O₅(110), with [11-20] along [001], in 53.0 Å² and 138 atoms; the film is strained by +3.9% and +1.0% in the plane and −1.1% along its normal", "values": {"electron_barrier_eV": 0.81, "hole_barrier_eV": 2.05, "work_of_separation_J_per_m2": 1.89, "shortest_distance_across_A": 2.05, "interface_dipole_eV": 2.23}, "standard_errors": {}, "definitions": {"electron_barrier_eV": "The substrate's conduction edge less the Fermi level.", "hole_barrier_eV": "The Fermi level less the substrate's valence edge.", "work_of_separation_J_per_m2": "The energy to part the interface into two relaxed slabs, with the film still strained.", "shortest_distance_across_A": "The shortest distance between an atom of the substrate and one of the film.", "interface_dipole_eV": "How far joining raises the film's levels against the substrate's, from where a common vacuum level puts them."}, "search": ["the learned potential PET-MAD, with D3's dispersion, relaxed 32 placings of 2 pairs of endings, and has a work of separation of 2.02 J/m² for this one", "La₂Pd₂O₅ ends, before relaxing and in one cell of its face, in LaO₂, Pd at 0.5 Å, LaO₂ at 1.0 Å, Pd at 1.4 Å", "Ru ends, before relaxing and in one cell of its face, in Ru, Ru at 2.1 Å"], "other_endings": ["in the same DFT with La₂Pd₂O₅ ending in La, O₂ at 1.1 Å, Pd at 1.6 Å, LaO₂ at 2.1 Å, which ranks 0.95 J/m² behind: electron barrier 1.53 eV, hole barrier 1.33 eV, dipole +3.38 eV and work of separation 0.95 J/m², with a bare ionisation energy of 2.98 eV for La₂Pd₂O₅ and Ru–O nearest across (its joined cell's furthest atom, of La, moved 1.08 Å)"], "bonding": "shortest distance across 2.05 Å (Ru–O, the film's atom first); contacts within 1.17 times their covalent radii and 0.7 Å of both atoms' shortest: Ru–O 3.8 per nm² at 2.05 Å, Ru–Pd 1.9 per nm² at 2.75 Å, Ru–La 9.4 per nm² at 3.01–3.51 Å", "structure": {"cell_A": [[5.611, 0.0, 0.0], [0.0, 9.444, 0.0], [0.0, 0.0, 50.4]], "symbols": "O O La Pd O O La Pd O O Pd La O O Pd La O O O O La Pd O O La Pd O O Pd La O O Pd La O O O O La Pd O O La Pd O O Pd La O O Pd La O O O O La Pd O O La Pd O O Pd La O O Pd La O O O O La Pd O O La Pd O O Pd La O O Pd La O O Ru Ru Ru Ru Ru Ru Ru Ru Ru Ru Ru Ru Ru Ru Ru Ru Ru Ru Ru Ru Ru Ru Ru Ru Ru Ru Ru Ru Ru Ru Ru Ru Ru Ru Ru Ru Ru Ru Ru Ru Ru Ru Ru Ru Ru Ru Ru Ru", "substrate_atoms": 90, "positions_from_the_learned_potential_A": [[1.45, 3.62, 7.68], [4.16, 3.63, 7.68], [5.61, 8.3, 7.83], [2.8, 5.05, 8.07], [4.2, 6.57, 8.45], [1.41, 6.57, 8.46], [2.81, 1.97, 8.71], [0.0, 3.37, 9.01], [4.23, 9.4, 9.22], [1.38, 9.4, 9.21], [5.61, 6.08, 9.86], [2.81, 7.66, 10.17], [1.38, 2.85, 10.46], [4.24, 2.85, 10.46], [2.8, 4.28, 10.84], [0.0, 0.75, 11.13], [4.17, 5.72, 11.28], [1.44, 5.72, 11.28], [1.43, 8.5, 12.25], [4.18, 8.5, 12.25], [5.61, 3.98, 12.4], [2.81, 0.45, 12.78], [4.25, 1.86, 13.16], [1.36, 1.86, 13.16], [2.81, 6.47, 13.39], [0.0, 8.09, 13.67], [4.21, 4.72, 14.13], [1.4, 4.72, 14.13], [0.0, 1.35, 14.58], [2.81, 2.97, 14.87], [1.36, 7.58, 15.09], [4.25, 7.58, 15.09], [2.81, 8.99, 15.48], [0.0, 5.46, 15.88], [4.17, 0.97, 15.99], [1.45, 0.97, 15.99], [1.45, 3.76, 16.99], [4.17, 3.76, 16.99], [0.0, 8.7, 17.1], [2.81, 5.18, 17.5], [4.25, 6.58, 17.88], [1.36, 6.58, 17.88], [2.81, 1.75, 18.11], [0.0, 3.37, 18.4], [4.21, 0.0, 18.85], [1.4, 0.0, 18.85], [0.0, 6.07, 19.3], [2.81, 7.7, 19.59], [1.36, 2.86, 19.81], [4.25, 2.86, 19.81], [2.81, 4.27, 20.2], [0.0, 0.74, 20.6], [4.17, 5.69, 20.71], [1.45, 5.69, 20.71], [1.45, 8.48, 21.71], [4.17, 8.48, 21.71], [0.0, 3.98, 21.82], [2.81, 0.45, 22.22], [4.25, 1.86, 22.6], [1.36, 1.86, 22.6], [2.81, 6.47, 22.83], [0.0, 8.09, 23.12], [4.21, 4.72, 23.57], [1.4, 4.72, 23.57], [0.0, 1.35, 24.02], [2.81, 2.97, 24.31], [1.36, 7.58, 24.54], [4.25, 7.58, 24.54], [2.81, 8.99, 24.92], [0.0, 5.47, 25.3], [4.18, 0.95, 25.44], [1.43, 0.95, 25.44], [1.46, 3.79, 26.39], [4.16, 3.79, 26.39], [0.0, 8.66, 26.58], [2.8, 5.19, 26.97], [4.24, 6.57, 27.44], [1.37, 6.57, 27.44], [2.8, 1.73, 27.47], [0.0, 3.42, 27.77], [4.2, 9.42, 28.34], [1.41, 9.42, 28.34], [5.61, 6.04, 28.87], [2.81, 7.64, 29.17], [1.41, 2.89, 29.12], [4.2, 2.89, 29.11], [2.81, 4.26, 29.72], [5.61, 1.11, 29.8], [4.15, 5.72, 30.23], [1.46, 5.72, 30.23], [4.22, 7.46, 42.72], [0.01, 8.23, 40.69], [4.22, 7.45, 38.57], [0.01, 8.21, 36.48], [4.23, 7.43, 34.34], [0.01, 8.25, 32.3], [2.82, 5.1, 42.72], [4.22, 5.86, 40.69], [2.82, 5.09, 38.57], [4.21, 5.86, 36.47], [2.81, 5.1, 34.29], [4.24, 5.86, 32.23], [1.41, 7.46, 42.72], [2.81, 8.23, 40.69], [1.41, 7.45, 38.57], [2.82, 8.2, 36.48], [1.4, 7.43, 34.34], [2.81, 8.28, 32.35], [0.01, 5.1, 42.72], [1.41, 5.86, 40.69], [0.01, 5.09, 38.57], [1.41, 5.86, 36.47], [0.01, 5.1, 34.31], [1.38, 5.86, 32.23], [4.22, 2.73, 42.72], [0.01, 3.5, 40.69], [4.22, 2.73, 38.57], [0.01, 3.51, 36.49], [4.21, 2.75, 34.37], [0.01, 3.46, 32.34], [2.82, 0.37, 42.72], [4.22, 1.14, 40.69], [2.82, 0.37, 38.57], [4.23, 1.15, 36.49], [2.81, 0.35, 34.44], [4.14, 1.1, 32.4], [1.41, 2.73, 42.72], [2.81, 3.5, 40.69], [1.41, 2.73, 38.57], [2.81, 3.52, 36.48], [1.42, 2.74, 34.37], [2.81, 3.45, 32.3], [0.01, 0.37, 42.72], [1.41, 1.14, 40.69], [0.01, 0.37, 38.57], [1.4, 1.15, 36.49], [0.01, 0.35, 34.38], [1.48, 1.1, 32.4]], "relaxed_positions_A": [[1.45, 3.62, 7.68], [4.16, 3.63, 7.68], [5.61, 8.3, 7.83], [2.8, 5.05, 8.07], [4.2, 6.57, 8.45], [1.41, 6.57, 8.46], [2.81, 1.97, 8.71], [0.0, 3.37, 9.01], [4.23, 9.4, 9.22], [1.38, 9.4, 9.21], [5.61, 6.08, 9.86], [2.81, 7.66, 10.17], [1.38, 2.85, 10.46], [4.24, 2.85, 10.46], [2.8, 4.28, 10.84], [0.0, 0.75, 11.13], [4.17, 5.72, 11.28], [1.44, 5.72, 11.28], [1.43, 8.5, 12.25], [4.18, 8.5, 12.25], [5.61, 3.98, 12.4], [2.81, 0.45, 12.78], [4.25, 1.86, 13.16], [1.36, 1.86, 13.16], [2.81, 6.47, 13.39], [0.0, 8.09, 13.67], [4.21, 4.72, 14.13], [1.4, 4.72, 14.13], [0.0, 1.35, 14.58], [2.81, 2.97, 14.87], [1.36, 7.58, 15.09], [4.25, 7.58, 15.09], [2.81, 8.99, 15.48], [0.0, 5.46, 15.88], [4.17, 0.97, 15.99], [1.45, 0.97, 15.99], [1.45, 3.76, 16.99], [4.17, 3.76, 16.99], [0.0, 8.7, 17.1], [2.81, 5.18, 17.5], [4.25, 6.58, 17.88], [1.36, 6.58, 17.88], [2.81, 1.75, 18.11], [0.0, 3.37, 18.4], [4.21, 0.0, 18.85], [1.4, 0.0, 18.85], [0.0, 6.07, 19.3], [2.81, 7.7, 19.59], [1.36, 2.86, 19.81], [4.25, 2.86, 19.81], [2.81, 4.27, 20.2], [0.0, 0.74, 20.6], [4.17, 5.69, 20.71], [1.45, 5.69, 20.71], [1.45, 8.48, 21.71], [4.17, 8.48, 21.71], [0.0, 3.98, 21.82], [2.81, 0.45, 22.22], [4.25, 1.86, 22.6], [1.36, 1.86, 22.6], [2.81, 6.47, 22.83], [0.0, 8.09, 23.12], [4.21, 4.72, 23.57], [1.4, 4.72, 23.57], [0.0, 1.35, 24.02], [2.81, 2.97, 24.31], [1.36, 7.58, 24.54], [4.25, 7.58, 24.54], [2.81, 8.99, 24.92], [0.0, 5.47, 25.32], [4.18, 0.95, 25.43], [1.43, 0.95, 25.43], [1.46, 3.78, 26.39], [4.16, 3.78, 26.39], [0.0, 8.65, 26.6], [2.81, 5.18, 26.97], [4.25, 6.57, 27.41], [1.37, 6.57, 27.41], [2.81, 1.72, 27.49], [0.0, 3.42, 27.78], [4.2, 9.42, 28.34], [1.41, 9.42, 28.34], [5.61, 6.04, 28.86], [2.81, 7.62, 29.14], [1.41, 2.89, 29.12], [4.2, 2.89, 29.12], [2.81, 4.27, 29.7], [5.61, 1.1, 29.8], [4.15, 5.7, 30.22], [1.47, 5.7, 30.22], [4.21, 7.49, 42.71], [0.0, 8.26, 40.69], [4.21, 7.49, 38.56], [0.01, 8.24, 36.46], [4.23, 7.46, 34.35], [0.0, 8.28, 32.32], [2.81, 5.13, 42.71], [4.21, 5.9, 40.69], [2.81, 5.13, 38.56], [4.21, 5.88, 36.44], [2.81, 5.14, 34.31], [4.26, 5.9, 32.26], [1.41, 7.49, 42.71], [2.81, 8.26, 40.69], [1.41, 7.49, 38.56], [2.81, 8.22, 36.46], [1.39, 7.46, 34.35], [2.81, 8.32, 32.38], [0.01, 5.13, 42.71], [1.41, 5.9, 40.69], [0.01, 5.13, 38.56], [1.41, 5.88, 36.44], [0.01, 5.13, 34.33], [1.36, 5.9, 32.26], [4.21, 2.77, 42.71], [0.0, 3.54, 40.69], [4.21, 2.77, 38.56], [0.01, 3.53, 36.46], [4.23, 2.77, 34.35], [0.01, 3.51, 32.35], [2.81, 0.41, 42.71], [4.21, 1.18, 40.69], [2.81, 0.41, 38.56], [4.23, 1.18, 36.47], [2.81, 0.38, 34.43], [4.1, 1.13, 32.4], [1.41, 2.77, 42.71], [2.81, 3.54, 40.69], [1.41, 2.77, 38.56], [2.81, 3.54, 36.45], [1.39, 2.77, 34.35], [2.81, 3.48, 32.33], [0.01, 0.41, 42.71], [1.41, 1.18, 40.69], [0.01, 0.41, 38.56], [1.39, 1.18, 36.47], [0.01, 0.38, 34.36], [1.52, 1.13, 32.4]], "largest_force_eV_per_A": 0.072}, "run_times": ["structure search with the learned potential PET-MAD and D3 (138 atoms): 182 s on 16 vCPUs (Intel Xeon).", "r²SCAN+rVV10 potentials and edges of a bulk crystal in our DFT code (18 atoms): 8 s on 16 vCPUs (AMD EPYC).", "HSE06 band edges of a bulk crystal in our DFT code (18 atoms): 20 s on 16 vCPUs (Intel Xeon).", "r²SCAN+rVV10 relaxation of a slab in our DFT code, 5 runs (48 to 138 atoms): 83 to 1,111 s each on 16 vCPUs (AMD EPYC, Intel Xeon).", "r²SCAN+rVV10 single point of a slab in our DFT code, 2 runs (138 atoms): 264 to 310 s each on 60 vCPUs (Intel Xeon).", "r²SCAN+rVV10 single point of a slab in our DFT code, 3 runs (48 to 90 atoms): 28 to 198 s each on 16 vCPUs (AMD EPYC, Intel Xeon)."]}